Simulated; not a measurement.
{"formula": "MnAlCr4S8", "space_group": "F-43m", "property": "magnetocrystalline anisotropy and orbital moments", "method": {"name": "r²SCAN with spin–orbit coupling, by second variation with a local stand-in for r²SCAN's exchange–correlation kernel in the spins' response", "program": "dft", "known_error": "We haven't tested its orbital moments against measurements."}, "notes": ["Orbital moments are means over a site's atoms, within atomic spheres, in second variation, and positive where parallel to the atom's spin.", "The finest k-mesh has 216 points, with 143 empty bands and a smearing of 0.1 eV.", "An element's sites are numbered as they come in the structure.", "The remaining notes are on the crystal's structure and ground state.", "Without a U, r²SCAN can turn an insulating sulfide or selenide with moments into a metal, as r²SCAN did GaV₄S₈ in our tests, though most such metals had no gap in HSE06 either.", "r²SCAN can give a metal moments that are too large, or that the real one lacks, and can choose the wrong order."], "structure": {"cell": {"a": 10.049}, "sites": [["Mn", "4a", 0, 0, 0], ["Al", "4c", 0.25, 0.25, 0.25], ["Cr", "16e", 0.6279, 0.6279, 0.6279], ["S", "16e", 0.3822, 0.3822, 0.3822], ["S", "16e", 0.8648, 0.8648, 0.8648]], "relaxed_in": "r²SCAN", "starting_structure": "a guess, made by putting other elements into another crystal's structure, and relaxing or resizing it with learned potentials"}, "values": {"anisotropy_constant_MJ_per_m3": null, "spin_magnetisation_T": 0.36, "orbital_moments_μB": {"spins along a": {"Mn": 0.005, "Cr": -0.019}}}, "ground_state": {"method": "r²SCAN", "program": "dft", "energy_above_hull_meV_per_atom": 18, "magnetic_order": "ferrimagnetic"}, "notes_on_the_results": {"notes": ["In the calculated order, spins are parallel out to 3.63 Å, and opposed in all of the Cr–Mn pairs at 4.16 Å. The real crystal's pattern can be another.", "Spin–orbit coupling is added to the collinear state by second variation. In r²SCAN the spin moments within atomic spheres are Mn −3.99, Cr 2.84, S1 −0.05, S2 −0.08 μB.", "The crystal and its order are cubic, so to second order in the coupling no direction is favoured. The fourth-order constant that is left isn't calculated. In a metal it is usually some hundredths of a MJ/m³, but can be much more where an atom has a large orbital moment.", "The remaining notes are on the crystal's structure and ground state.", "The ground state's Fermi level lies about 0.4 eV above a gap of about 1.1 eV, with 1 electron between them for every 14 atoms."]}, "run_times": {"this_property": ["r²SCAN single point with force-theorem magnetic anisotropy (14 atoms, 6×6×6 k-mesh, spin-polarised): 40 s on 16 vCPUs (AMD EPYC)."]}}